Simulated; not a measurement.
{"material": "Pm-3m MgPd(110) on Ia-3 Mg₃P₂(110)", "family": "metals on semiconductors and insulators", "design": {"substrate": "Mg3P2", "film": "MgPd", "fit": 1}, "method": "One abrupt interface between two stoichiometric slabs in vacuum, at 0 K, with the film strained to the substrate. Indices are on the axes of each space group's standard setting. Each crystal was relaxed beforehand in r²SCAN+rVV10 in VASP. The learned potential PET-MAD ranked its faces and endings, and with D3 chose the arrangement, and but for magnetic metals and some other magnets set the film's thinning and inner displacements and each slab's far face, which DFT holds as they are. r²SCAN+rVV10 in our DFT code (PAW, 480 eV, dipole correction) relaxed up to 6 Å on each side of the interface, and the same atoms of each slab alone, for up to three pairs of endings. The values are those of the pair with the highest work of separation less the cost of its two cuts, which is the potential's less what the bare slabs gain in DFT. Band edges are those of the unstrained bulk crystals in HSE06, plus any spin–orbit shift from r²SCAN in VASP, lined up by the atoms' potentials in each slab's middle, and followed to the interface along any field there.", "check_against_measurements": {"summary": "The barriers were compared with published measurements on 249 pairs, whatever face was measured and with a pair's two barriers related by its measured gap, and were 0.45 eV off for electrons and 0.53 for holes (root mean square), with the largest misses on wide gaps. Their differences between two substrates under one metal beat predicting none, though for electrons only narrowly without the gaps of over 5 eV, but those between two metals on one substrate didn't: they were 0.44 eV off against 0.38, though 70% of those measured at 0.2 eV or more had the right sign. The works were compared with those of 62 pairs, mostly from liquid drops on ceramics or glass and then raised by 28% (the median by which the solid metals' calculated surface energies exceed their liquids' measured surface tensions), and were 0.76 J/m² too high on average, most of all on nitrides, SiC and diamond, and their differences were worse than predicting none (1.04 against 0.54 J/m²). The dipole is unchecked. Where two metals' barriers were calculated to differ by 0.65 eV or more, the measured difference was typically a third of that, so a ranking of metals is the calculation's, and may not hold in real contacts. The 25 electron barriers that were calculated at 0.6 eV or less, with 1.5 eV or more for holes, were 0.5 eV too low on average. About a fifth of the library was added after this comparison: most of its magnets, ordered alloys and semimetals, every crystal of over 24 atoms, and those with Pr, Nd or a noble gas. Eleven electron barriers with those metals, seven of them Cr's, were then 0.77 eV off, or 0.43 without Cr on BN, which was 2.2 eV too low. Three more were stopped unfinished.", "properties": {"electron barrier": {"bar": "missed, with an error in a change of substrate of 0.63 eV, against a bar of 0.40 and 1.31 for predicting no change", "least_change_taken_as_resolved": "0.65 eV"}, "hole barrier": {"bar": "missed, with an error in a change of substrate of 0.80 eV, against a bar of 0.40 and 1.71 for predicting no change", "least_change_taken_as_resolved": "0.8 eV"}}, "failed": {"a barrier's change between two metals on one substrate": "an error of 0.44 eV, against a bar of 0.40 and 0.38 for predicting no change", "work of separation": "an error in a change of 1.04 J/m², against a bar of 0.45 and 0.54 for predicting no change"}}, "known_limit": "Against measurements of liquid metals on crystals with a gap, this method's works of separation did worse than predicting no change. They are those of ideal, clean faces, and can be many times the measured ones, above all on diamond, SiC and nitrides.", "warnings": ["Only those faces of Mg₃P₂ that have small cells were tried, so it may have one of lower energy.", "Nothing tests how far the two crystals would react in time, or whether this interface could be grown. Other faces, endings or oxygen contents can give very different values."], "substrate": {"formula": "Mg3P2", "space_group": "Ia-3", "lattice_lengths_A": [11.969, 11.969, 11.969], "face": "(110)", "cells_in_the_ending": 1, "outer_planes_before_relaxing": "Mg₄P₃, Mg₂P at 0.4 Å, Mg₃P₃ at 2.2 Å, Mg₃P at 2.5 Å", "on_the_relaxed_bare_face": "each element's outermost atom lies at a depth of 0.0 Å for P and 0.3 Å for Mg", "hse06_gap_eV": 2.23, "r2scan_rvv10_gap_without_spin_orbit_coupling_eV": 1.91, "spin_orbit_coupling_included": false, "bare_ionisation_energy_eV": 5.54, "bare_electron_affinity_eV": 3.31}, "film": {"formula": "MgPd", "space_group": "Pm-3m", "lattice_lengths_A": [3.142, 3.142, 3.142], "face": "(110)", "cells_in_the_ending": 1, "outer_planes_before_relaxing": "MgPd, MgPd at 2.2 Å", "on_the_relaxed_bare_face": "each element's outermost atom lies at a depth of 0.0 Å for Mg and 0.4 Å for Pd", "note": "The lattice lengths are the unstrained crystal's, and the bare levels the strained film's.", "bare_work_function_eV": 4.29}, "fit": "8 cells of MgPd(110) on 1 of Mg₃P₂(110), with [1-1-1] along [1-1-1], in 101.3 Å² and 196 atoms; the film is strained by −4.8% and −4.8% in the plane and +3.7% along its normal", "values": {"electron_barrier_eV": 0.76, "hole_barrier_eV": 1.47, "work_of_separation_J_per_m2": 1.58, "shortest_distance_across_A": 2.58, "interface_dipole_eV": 0.23}, "standard_errors": {"interface_dipole_eV": 0.05}, "definitions": {"electron_barrier_eV": "The substrate's conduction edge less the Fermi level.", "hole_barrier_eV": "The Fermi level less the substrate's valence edge.", "work_of_separation_J_per_m2": "The energy to part the interface into two relaxed slabs, with the film still strained.", "shortest_distance_across_A": "The shortest distance between an atom of the substrate and one of the film.", "interface_dipole_eV": "How far joining raises the film's levels against the substrate's, from where a common vacuum level puts them.", "standard_errors": "Rough allowances for tied endings, a field in a slab, charge in r²SCAN's bands or a semimetal's gap on the k-mesh. They aren't statistical, and leave out the method's own error."}, "search": ["the learned potential PET-MAD, with D3's dispersion, relaxed 32 placings of 2 pairs of endings, and has a work of separation of 1.80 J/m² for this one", "Mg₃P₂ ends, before relaxing and in one cell of its face, in Mg₄P₃, Mg₂P at 0.4 Å, Mg₃P₃ at 2.2 Å, Mg₃P at 2.5 Å", "MgPd ends, before relaxing and in one cell of its face, in MgPd, MgPd at 2.2 Å"], "other_endings": ["in the same DFT with Mg₃P₂ ending in Mg₃P₃, Mg₃P at 0.5 Å, Mg₄P₃ at 2.3 Å, Mg₂P at 2.5 Å, which ranks 0.00 J/m² behind: electron barrier 0.76 eV, hole barrier 1.48 eV, dipole +0.33 eV and work of separation 1.58 J/m², with a bare ionisation energy of 5.44 eV for Mg₃P₂ and Mg–P nearest across (its joined cell's furthest atom, of Mg, moved 0.39 Å)", "another pair of endings ties with the first, in this ranking or in the potential's alone, so its values could have come first"], "bonding": "shortest distance across 2.58 Å (Mg–P, the film's atom first); contacts within 1.17 times their covalent radii and 0.7 Å of both atoms' shortest: Mg–P 7.9 per nm² at 2.58–2.84 Å, Pd–Mg 11.8 per nm² at 2.68–3.05 Å, Mg–Mg 11.8 per nm² at 2.97–3.16 Å", "structure": {"cell_A": [[10.365, 0.0, 0.0], [-3.455, 9.772, 0.0], [0.0, 0.0, 48.0]], "symbols": "Mg Mg P Mg P P Mg P Mg Mg P Mg Mg Mg P P Mg Mg Mg P Mg Mg P Mg P P Mg P Mg Mg P Mg Mg Mg P P Mg Mg Mg P Mg Mg P Mg P P Mg P Mg Mg P Mg Mg Mg P P Mg Mg Mg P Mg Mg P Mg P P Mg P Mg Mg P Mg Mg Mg P P Mg Mg Mg P Mg Mg P Mg P P Mg P Mg Mg P Mg Mg Mg P P Mg Mg Mg P Mg Pd Mg Pd Mg Pd Mg Pd Mg Pd Mg Pd Mg Pd Mg Pd Mg Pd Mg Pd Mg Pd Mg Pd Mg Pd Mg Pd Mg Pd Mg Pd Mg Pd Mg Pd Mg Pd Mg Pd Mg Pd Mg Pd Mg Pd Mg Pd Mg Pd Mg Pd Mg Pd Mg Pd Mg Pd Mg Pd Mg Pd Mg Pd Mg Pd Mg Pd Mg Pd Mg Pd Mg Pd Mg Pd Mg Pd Mg Pd Mg Pd Mg Pd Mg Pd Mg Pd Mg Pd Mg Pd Mg Pd Mg Pd", "substrate_atoms": 100, "positions_from_the_learned_potential_A": [[0.94, 4.81, 7.58], [4.31, 2.54, 7.57], [4.99, 0.21, 7.43], [7.43, 6.69, 7.84], [1.79, 2.48, 7.66], [5.17, 7.39, 7.59], [2.83, 7.98, 7.87], [-1.51, 4.7, 7.81], [-0.65, 2.34, 8.12], [2.65, 0.11, 8.16], [1.91, 6.11, 9.48], [5.89, 8.78, 9.55], [5.91, 1.01, 9.62], [4.55, 5.99, 9.59], [5.06, 3.52, 9.79], [-1.92, 8.3, 9.72], [7.56, 3.78, 9.85], [2.45, 3.57, 9.93], [-0.6, 6.09, 9.89], [8.47, 1.34, 9.99], [-0.84, 9.65, 11.61], [2.42, 7.32, 11.67], [5.01, 7.45, 11.7], [-0.61, 2.58, 11.85], [-1.72, 4.9, 11.89], [5.18, 0.01, 11.89], [7.49, 7.2, 11.94], [1.89, 2.33, 12.06], [4.51, 2.47, 12.1], [7.74, 0.1, 12.15], [-1.56, 8.44, 13.79], [7.52, 3.68, 13.85], [4.51, 6.28, 13.86], [-0.61, 6.0, 13.91], [1.89, 6.34, 13.99], [8.8, 1.45, 13.99], [2.4, 3.87, 14.08], [0.97, 8.79, 14.13], [0.97, 0.98, 14.13], [5.02, 3.78, 14.19], [4.42, 9.77, 15.83], [-2.63, 7.52, 15.89], [8.47, 5.0, 15.91], [4.28, 2.16, 16.05], [5.18, 7.33, 16.11], [1.73, 2.44, 16.11], [-0.83, 2.73, 16.16], [1.89, 9.66, 16.31], [2.63, 7.14, 16.33], [5.94, 4.89, 16.38], [8.8, 1.11, 18.02], [2.49, 3.9, 18.09], [-0.97, 5.87, 18.09], [1.06, 1.01, 18.14], [-1.89, 8.32, 18.22], [5.02, 3.43, 18.22], [0.61, 8.66, 18.31], [5.85, 8.37, 18.36], [6.3, 1.2, 18.36], [1.56, 6.22, 18.42], [6.08, 4.79, 20.06], [9.31, 2.41, 20.12], [1.56, 2.56, 20.14], [2.85, 7.46, 20.29], [5.18, -0.0, 20.34], [-1.73, 4.89, 20.34], [4.06, 2.31, 20.39], [5.35, 7.21, 20.54], [-2.4, 7.36, 20.56], [0.83, 4.98, 20.62], [5.35, 3.55, 22.25], [0.61, 8.57, 22.31], [1.05, 1.37, 22.27], [6.3, 1.1, 22.38], [8.8, 1.44, 22.45], [1.89, 6.35, 22.47], [5.84, 8.75, 22.53], [7.87, 3.88, 22.55], [4.41, 5.86, 22.59], [-1.89, 8.66, 22.65], [0.98, 4.87, 24.28], [4.32, 2.63, 24.33], [5.02, 0.12, 24.39], [7.71, 7.06, 24.5], [1.75, 2.45, 24.49], [5.16, 7.33, 24.57], [2.6, 7.62, 24.64], [-1.54, 4.79, 24.69], [9.57, 2.24, 24.75], [2.5, 0.03, 24.79], [1.85, 5.94, 26.53], [5.91, 8.65, 26.64], [5.83, 0.88, 26.67], [4.47, 5.95, 26.59], [5.07, 3.48, 26.67], [-1.88, 8.41, 26.65], [7.64, 3.74, 26.65], [2.4, 3.34, 26.78], [-0.71, 6.11, 26.73], [8.39, 1.24, 26.77], [0.9, 8.49, 40.57], [-1.69, 8.49, 40.25], [-0.82, 9.7, 38.09], [0.04, 7.26, 38.13], [0.91, 8.48, 35.83], [-1.68, 8.48, 35.83], [-0.83, 9.7, 33.54], [0.04, 7.26, 33.58], [0.88, 8.48, 31.34], [-1.7, 8.5, 31.2], [2.65, 0.02, 28.55], [-0.02, 7.32, 29.14], [6.08, 8.49, 40.57], [3.49, 8.49, 40.25], [4.36, 9.7, 38.09], [5.22, 7.26, 38.13], [6.09, 8.48, 35.83], [3.5, 8.48, 35.83], [4.36, 9.71, 33.53], [5.22, 7.26, 33.56], [6.07, 8.48, 31.27], [3.47, 8.47, 31.26], [4.32, 9.7, 28.96], [5.14, 7.26, 29.02], [-0.83, 6.05, 40.57], [6.95, 6.05, 40.25], [-2.55, 7.26, 38.09], [-1.68, 4.82, 38.13], [-0.82, 6.04, 35.83], [6.95, 6.04, 35.83], [-2.55, 7.27, 33.53], [-1.69, 4.82, 33.56], [-0.83, 6.05, 31.3], [6.95, 6.05, 31.27], [7.73, 7.23, 28.84], [-1.7, 4.83, 29.04], [2.63, 3.61, 40.57], [0.04, 3.6, 40.25], [0.9, 4.82, 38.09], [1.77, 2.38, 38.13], [2.63, 3.6, 35.83], [0.04, 3.6, 35.83], [0.91, 4.83, 33.52], [1.76, 2.38, 33.57], [2.65, 3.63, 31.33], [0.03, 3.59, 31.26], [0.88, 4.85, 28.92], [1.79, 2.4, 29.2], [4.36, 6.05, 40.57], [1.77, 6.05, 40.25], [2.63, 7.26, 38.09], [3.5, 4.82, 38.13], [4.36, 6.04, 35.83], [1.77, 6.04, 35.83], [2.63, 7.26, 33.54], [3.5, 4.82, 33.57], [4.35, 6.04, 31.28], [1.77, 6.07, 31.2], [2.56, 7.36, 28.63], [3.47, 4.86, 29.04], [7.81, 3.61, 40.57], [5.22, 3.6, 40.25], [6.09, 4.82, 38.09], [6.95, 2.38, 38.13], [7.82, 3.6, 35.83], [5.23, 3.6, 35.83], [6.09, 4.82, 33.54], [6.95, 2.38, 33.57], [7.82, 3.59, 31.27], [5.24, 3.59, 31.24], [6.07, 4.83, 28.95], [6.99, 2.38, 28.98], [0.9, 1.16, 40.57], [8.68, 1.16, 40.25], [-0.82, 2.38, 38.09], [-3.41, 9.71, 38.13], [0.91, 1.15, 35.83], [8.68, 1.15, 35.83], [-0.83, 2.38, 33.54], [-3.42, 9.7, 33.57], [0.9, 1.14, 31.32], [8.69, 1.16, 31.23], [-0.74, 2.41, 28.73], [-3.4, 9.71, 29.06], [6.08, 1.16, 40.57], [3.49, 1.16, 40.25], [4.36, 2.38, 38.09], [1.77, 9.71, 38.13], [6.09, 1.15, 35.83], [3.5, 1.15, 35.83], [4.36, 2.37, 33.54], [1.77, 9.7, 33.57], [6.1, 1.17, 31.31], [3.48, 1.15, 31.27], [4.35, 2.38, 28.94], [1.72, 9.72, 29.18]], "relaxed_positions_A": [[0.94, 4.81, 7.58], [4.31, 2.54, 7.57], [4.99, 0.21, 7.43], [7.43, 6.69, 7.84], [1.79, 2.48, 7.66], [5.17, 7.39, 7.59], [2.83, 7.98, 7.87], [-1.51, 4.7, 7.81], [-0.65, 2.34, 8.12], [2.65, 0.11, 8.16], [1.91, 6.11, 9.48], [5.89, 8.78, 9.55], [5.91, 1.01, 9.62], [4.55, 5.99, 9.59], [5.06, 3.52, 9.79], [-1.92, 8.3, 9.72], [7.56, 3.78, 9.85], [2.45, 3.57, 9.93], [-0.6, 6.09, 9.89], [8.47, 1.34, 9.99], [-0.84, 9.65, 11.61], [2.42, 7.32, 11.67], [5.01, 7.45, 11.7], [-0.61, 2.58, 11.85], [-1.72, 4.9, 11.89], [5.18, 0.01, 11.89], [7.49, 7.2, 11.94], [1.89, 2.33, 12.06], [4.51, 2.47, 12.1], [7.74, 0.1, 12.15], [-1.56, 8.44, 13.79], [7.52, 3.68, 13.85], [4.51, 6.28, 13.86], [-0.61, 6.0, 13.91], [1.89, 6.34, 13.99], [8.8, 1.45, 13.99], [2.4, 3.87, 14.08], [0.97, 8.79, 14.13], [0.97, 0.98, 14.13], [5.02, 3.78, 14.19], [4.42, 9.77, 15.83], [-2.63, 7.52, 15.89], [8.47, 5.0, 15.91], [4.28, 2.16, 16.05], [5.18, 7.33, 16.11], [1.73, 2.44, 16.11], [-0.83, 2.73, 16.16], [1.89, 9.66, 16.31], [2.63, 7.14, 16.33], [5.94, 4.89, 16.38], [8.8, 1.11, 18.02], [2.49, 3.9, 18.09], [-0.97, 5.87, 18.09], [1.06, 1.01, 18.14], [-1.89, 8.32, 18.22], [5.02, 3.43, 18.22], [0.61, 8.66, 18.31], [5.85, 8.37, 18.36], [6.3, 1.2, 18.36], [1.56, 6.22, 18.42], [6.08, 4.79, 20.06], [9.31, 2.41, 20.12], [1.56, 2.56, 20.14], [2.85, 7.46, 20.29], [5.18, 0.0, 20.34], [-1.73, 4.89, 20.34], [4.06, 2.31, 20.39], [5.35, 7.21, 20.54], [-2.4, 7.36, 20.56], [0.83, 4.98, 20.62], [5.36, 3.54, 22.24], [0.6, 8.57, 22.32], [1.06, 1.37, 22.28], [6.31, 1.1, 22.38], [8.81, 1.45, 22.44], [1.9, 6.35, 22.46], [5.84, 8.76, 22.54], [7.88, 3.89, 22.57], [4.42, 5.86, 22.6], [-1.9, 8.66, 22.64], [1.0, 4.87, 24.27], [4.33, 2.64, 24.34], [5.03, 0.12, 24.39], [7.71, 7.05, 24.5], [1.76, 2.45, 24.5], [5.16, 7.32, 24.58], [2.61, 7.62, 24.65], [-1.52, 4.79, 24.71], [9.58, 2.23, 24.76], [2.51, 0.02, 24.8], [1.87, 5.92, 26.51], [5.93, 8.66, 26.66], [5.83, 0.87, 26.71], [4.48, 5.95, 26.63], [5.09, 3.47, 26.67], [-1.88, 8.4, 26.63], [7.65, 3.74, 26.69], [2.41, 3.33, 26.81], [-0.69, 6.13, 26.77], [8.39, 1.25, 26.77], [0.89, 8.51, 40.67], [-1.7, 8.51, 40.35], [-0.83, 9.72, 38.19], [0.03, 7.28, 38.23], [0.9, 8.5, 35.94], [-1.69, 8.5, 35.94], [-0.84, 9.71, 33.6], [0.03, 7.28, 33.68], [0.87, 8.49, 31.41], [-1.71, 8.51, 31.23], [2.64, 0.0, 28.54], [-0.02, 7.33, 29.24], [6.08, 8.51, 40.67], [3.48, 8.51, 40.35], [4.35, 9.72, 38.19], [5.22, 7.28, 38.23], [6.08, 8.5, 35.94], [3.49, 8.5, 35.94], [4.36, 9.72, 33.58], [5.22, 7.27, 33.64], [6.07, 8.5, 31.33], [3.47, 8.49, 31.29], [4.32, 9.7, 28.97], [5.14, 7.26, 29.06], [-0.83, 6.06, 40.67], [6.94, 6.06, 40.35], [-2.56, 7.28, 38.19], [-1.69, 4.84, 38.23], [-0.83, 6.05, 35.94], [6.94, 6.05, 35.94], [-2.55, 7.29, 33.59], [-1.7, 4.83, 33.64], [-0.83, 6.06, 31.37], [6.94, 6.06, 31.3], [7.73, 7.25, 28.84], [-1.7, 4.84, 29.1], [2.62, 3.62, 40.67], [0.03, 3.62, 40.35], [0.9, 4.83, 38.19], [1.76, 2.39, 38.23], [2.62, 3.61, 35.94], [0.03, 3.61, 35.94], [0.9, 4.84, 33.59], [1.76, 2.39, 33.65], [2.64, 3.64, 31.39], [0.03, 3.61, 31.29], [0.89, 4.86, 28.95], [1.78, 2.4, 29.25], [4.35, 6.06, 40.67], [1.76, 6.06, 40.35], [2.62, 7.28, 38.19], [3.49, 4.84, 38.23], [4.35, 6.05, 35.94], [1.76, 6.05, 35.94], [2.62, 7.27, 33.6], [3.5, 4.84, 33.68], [4.34, 6.05, 31.35], [1.77, 6.08, 31.23], [2.53, 7.35, 28.62], [3.46, 4.87, 29.15], [7.8, 3.62, 40.67], [5.21, 3.62, 40.35], [6.08, 4.83, 38.19], [6.94, 2.39, 38.23], [7.81, 3.61, 35.94], [5.22, 3.61, 35.94], [6.08, 4.83, 33.6], [6.95, 2.39, 33.67], [7.81, 3.6, 31.33], [5.22, 3.6, 31.27], [6.06, 4.83, 28.96], [6.99, 2.38, 29.09], [0.89, 1.18, 40.67], [8.67, 1.18, 40.35], [-0.83, 2.39, 38.19], [-3.42, 9.72, 38.23], [0.9, 1.17, 35.94], [8.67, 1.17, 35.94], [-0.83, 2.39, 33.6], [-3.43, 9.72, 33.67], [0.89, 1.15, 31.39], [8.69, 1.18, 31.24], [-0.74, 2.4, 28.74], [-3.4, 9.72, 29.16], [6.08, 1.18, 40.67], [3.48, 1.18, 40.35], [4.35, 2.39, 38.19], [1.76, 9.72, 38.23], [6.08, 1.17, 35.94], [3.49, 1.17, 35.94], [4.36, 2.39, 33.6], [1.76, 9.72, 33.65], [6.1, 1.19, 31.37], [3.48, 1.16, 31.3], [4.36, 2.39, 28.96], [1.72, 9.72, 29.23]], "largest_force_eV_per_A": 0.022}, "run_times": ["structure search with the learned potential PET-MAD and D3 (196 atoms): 496 s on 16 vCPUs (AMD EPYC).", "r²SCAN+rVV10 potentials and edges of a bulk crystal in our DFT code (40 atoms): 16 s on 16 vCPUs (Intel Xeon).", "HSE06 band edges of a bulk crystal in our DFT code (40 atoms): 53 s on 16 vCPUs (Intel Xeon).", "r²SCAN+rVV10 relaxation of a slab in our DFT code, 5 runs (96 to 196 atoms): 152 to 806 s each on 16 vCPUs (Intel Xeon).", "r²SCAN+rVV10 single point of a slab in our DFT code, 5 runs (96 to 196 atoms): 74 to 591 s each on 16 vCPUs (AMD EPYC, Intel Xeon)."]}